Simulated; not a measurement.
{"property": "local vibrational modes of a defect", "host": "4H-SiC", "formula": "SiC", "defect": "Sc on a site of Si paired with an interstitial F", "symbol": "Sc_Si–F_i", "charge": "+1", "space_group_of_the_host": "P6_3mc", "series": ["Local modes of an interstitial F paired with another defect, in 4H-SiC", "Local modes of Sc_Si–F_i in 4H-SiC, by charge", "Local modes of Sc_Si–F_i(+1) across hosts"], "method": "Every value is calculated by DFT, and not measured, in the plane-wave PAW program VASP 6.6.1, and is in the meta-GGA r²SCAN unless it's under another method's name. The cell has 96 sites, on the lattice of r²SCAN in our DFT code, with one mean-value k-point, a cutoff of 500 eV and the PAW files C_GW_new, F_GW_new, Sc_sv_GW and Si. Its charge has a uniform background, and its forces no correction for that. Each run began with a rough one in PBEsol, from neutral atoms, whose mismatch in charge can set off a BRMIX warning there. The form and spin that it starts from were the lowest at this charge in HSE06, in a search of many sites, shapes and spins in our DFT code, on an earlier build, in which this charge is stable for some Fermi levels. That leaves out states whose carrier spreads into the host's bands. Such a search misses a lower form in about 4% of cases. r²SCAN relaxed that start, and moved the light atom (F#1) by ±0.02 Å along three axes. The other force constants began as the perfect supercell's in r²SCAN, with guessed springs for new bonds. Those that a local mode needs were then calculated, by further moves along it, until at least 95% of it lay along calculated moves. That analysis is by our own code. To compare methods, the screened hybrid HSE06 and the GGAs PBEsol and RPBE were each set to relax the defect in that cell, and to move one light atom there along its stiffest axis. All keep that one lattice. Each method's own would change its values. There is no dispersion term, spin–orbit coupling, temperature or zero-point expansion of the lattice.", "lab_check": "For modes of heavier atoms, r²SCAN passed a check against 45 measured lines in semiconductors, with none in an oxide. It found no mode for one. Its harmonic values of the rest were 2.0% off on average and 9% at worst, and its changes between defects in one host were 8% off, with the right sign in 269 of the 270 that were over 3%. HSE06 was about 2% off, and PBEsol and RPBE 3 to 4% too low. Over both H and heavier atoms, 45 isotope shifts were 4.6% off. Most of the measured lines were read in abstracts, reviews and tables, and no mode in a gap of the host's bands was among them.", "known_error": "In 95 defects in oxides, nitrides and other crystals with wide gaps, a cell of about twice this size changed local modes by 0.5% on average and 2.6% at most, but for one that relaxed otherwise. A 2×2×2 k-mesh changed those of about 120 defects by 0.2% on average and 3% at most. Harder PAW files at 950 eV changed 115 defects' modes by 0.5% on average and 7% at most. Moving every atom changed three defects' by at most 0.2%. A mode near a band's edge can count as local in one cell and not in another, and one can be missed if it's weakly localised, above all in a gap, or if it lies mostly on a displaced neighbour. Under 1,000 cm⁻¹ HSE06's values, which come from its forces, are now and then rough. ", "definitions": "A local mode here lies outside the perfect crystal's phonon bands (over 1% above their top, or in a gap and 2.5% clear of them), and has at least 30% of its kinetic energy on the light atoms and their neighbours. The defect's other atoms may have modes of their own, which are given apart, and only where they were calculated and lie over 2% above the bands. The point group is that of the atoms within about 3 Å of the defect, to 0.05 Å. Modes that it makes degenerate are given as one, at their mean, since the cell's shape and its k-points can split them, and can lower the point group too. Wavenumbers are harmonic unless they're called anharmonic, and are for each element's commonest isotope. Whether a mode shows in infrared absorption or Raman scattering isn't calculated. A light atom's force constants and own wavenumbers are with every other atom held, along its three principal axes, and aren't lines of a spectrum. Its quartiles are those of the wavenumbers among which its kinetic energy along that axis is shared once all atoms move. Inside the host's bands these are rough, since they rest mostly on the perfect crystal's force constants, and are no sharp lines. A small v is a vacancy.", "structure_in_r²SCAN": {"shape": "One F lies between the sites, with 1 C at 1.46 Å and 1 Sc at 1.87 Å. One Sc lies 0.88 Å from a 4-fold site of Si, with 1 F at 1.87 Å, 4 C at 2.06 to 2.21 Å and 3 Si at 2.59 to 2.60 Å. Those two atoms are 1.87 Å apart.", "point_group": "Cs", "atoms_Å": {"F#1": "0.000 0.000 0.000", "C#2": "-0.004 0.475 1.383", "Sc#3": "0.003 0.463 -1.817", "C#4": "-0.007 -1.703 -1.747"}, "largest_force_left_eV/Å": 0.003}, "electrons_in_r²SCAN": {"net_spin_μB": 1, "moments_in_the_atoms'_spheres_μB": {"Sc#3": 0.07, "C#4": 0.36}, "least_gap_within_one_spin_at_the_k_point_eV": 0.79, "energies_of_other_net_spins_above_it_unrelaxed_eV": {"3 μB": 2.83}}, "top_of_the_host's_phonon_bands_in_r²SCAN": "956 cm⁻¹, from the force constants of a perfect cell of 160 sites. Those lack the long-range field of the longest longitudinal optical waves, which may lie higher, or in a gap. Without that field a gap among the optical bands can also close, and a mode in it then isn't listed.", "local_modes": "In r²SCAN none was found about F#1, whose motion is shared among the host's own modes, or only weakly localised.", "light_atoms_in_r²SCAN": [{"atom": "F#1", "neighbours_Å": {"C#2": 1.462, "Sc#3": 1.875}, "angle_between_them_°": 147, "principal_axes": [{"axis": "0.00 0.02 1.00", "force_constant_eV/Å²": 42.3, "own_wavenumber_cm⁻¹": 778, "quartiles_cm⁻¹": [630, 870, 930]}, {"axis": "-0.02 1.00 -0.02", "force_constant_eV/Å²": 4.25, "own_wavenumber_cm⁻¹": 247, "quartiles_cm⁻¹": [150, 150, 260]}, {"axis": "1.00 0.02 0.00", "force_constant_eV/Å²": 1.82, "own_wavenumber_cm⁻¹": 161, "quartiles_cm⁻¹": [120, 120, 120]}]}], "own_wavenumber_of_F#1_along_its_stiffest_axis": {"by_method_cm⁻¹": {"r²SCAN": 778, "HSE06": 799, "PBEsol": 775, "RPBE": 755}, "methods'_range_as_%_of_their_mean": 5.7}, "bonds_by_method_Å": {"F#1–C#2": {"r²SCAN": 1.462, "HSE06": 1.441, "PBEsol": 1.452, "RPBE": 1.472}}, "host_crystal": {"primitive_cell_Å": ["3.0779 0.0000 0.0000", "-1.5390 2.6655 0.0000", "0.0000 0.0000 10.0772"], "supercell_matrices": {"96 sites": [[4, 2, 0], [-2, 2, 0], [1, 2, 1]]}}, "run_times": ["r²SCAN relaxation, force constants and local modes, in VASP, in the small cell (97 atoms): 5,541 s on 16 vCPUs (Intel Xeon).", "HSE06 relaxation and displacements, in VASP, in the small cell (97 atoms): 2,640 s on 32 vCPUs (Intel Xeon).", "PBEsol relaxation and displacements, in VASP, in the small cell (97 atoms): 471 s on 16 vCPUs (AMD EPYC).", "RPBE relaxation and displacements, in VASP, in the small cell (97 atoms): 660 s on 16 vCPUs (Intel Xeon).", "r²SCAN single point at another spin, in VASP, in the small cell (97 atoms): 222 s on 16 vCPUs (AMD EPYC)."]}